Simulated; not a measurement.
{"subject": "The ideal tensile strength of the Σ3 (111)[1-10] symmetric tilt boundary of Mo (bcc), with N as an interstitial", "series": ["Tensile strength of the Σ3 (111)[1-10] symmetric tilt boundary of Mo (bcc) with guests, at 5.8 atoms per nm²", "Tensile strength of grain boundaries of Mo (bcc) with N"], "method": "Plane-wave PAW DFT in VASP 6.6.1 (our patched build, which its runs name), at 0 K, without vibrations or spin–orbit coupling. A periodic bicrystal is stretched along its boundaries' normal, with its width held at the bulk's and no shear strain, and its atoms are relaxed at each step. The strength is the highest normal stress on that path. r²SCAN, PBEsol and RPBE each have a path of their own, on their own lattice and with their own random shaking. The cell is too small for a crack or a dislocation to start locally, so this is an ideal strength, far above a real one. The cell has 30 sites, is 4.5 Å across at its narrowest, and has two equivalent boundaries about 14 Å apart. Their starting form was proposed by a search on potentials, relaxed by DFT in our DFT code, and scaled to VASP's lattice. Strains count from that clean cell's height. Each boundary has one N atom for every 0.17 nm², started at the site that was lowest for it in a wider cell, though another may be lower at this coverage. Whether so much would gather there isn't tested. A large guest's path starts compressed, and that of a small one on a site may start stretched. The clean boundary is pulled in the same cell, which may be wider than its smallest repeat, and so weaker. The steps are of 3% strain, until the stress has fallen by a fifth, or for three steps after its highest. A bicrystal goes on past such a fall while it has slid more than it has opened, and for up to six steps after its highest while its stress is rising again. Two more, of 1.5% and 0.75%, then start from the highest point so far, and from any earlier peak that it fell a fifth from. Each step's start is shaken by 0.02 Å, and relaxed without symmetry, by an optimiser of ours, to 0.008 eV/Å, or until its stress is 30% under the highest. So a stress that is marked as not fully relaxed shows only where we stopped, and might have fallen to nothing. No test for saddles follows, and the highest point usually lies slightly past an instability. The datasets are Mo_sv and N, the cutoff is 520 eV, and the Gaussian smearing is 0.15 eV. The bicrystal's mesh is 7×7×1. Stresses are corrected for the basis's own (Pulay) stress, which was found from the bulk's energies, and is +0.0 GPa in r²SCAN. The k-points that are listed for the lattice's runs are counted before the crystal's symmetry reduced them. The paths have no spin. r²SCAN's highest point is also solved from a start with parallel moments on its transition metals, though a rough first run in PBEsol can remove weak ones.", "known_errors": "In our tests, other shaking and a finer k-mesh changed 15 strengths of six boundaries by a median 2%, but one by over 10% (Cu with Bi), and moved Cu's stresses before the peak by up to 9% of its strength, and Al's by about 5%. Merely rerunning an Ir boundary that rearranges changed its strength by up to 12%. Doubling the cell's narrow side lowered the strength of Mo's Σ5 (310) by 11%, and made the Σ3 (111) of Mo and W give way sooner too, but didn't change that of NiAl's Σ5 (310). A second code, our DFT code, with the unstretched cell's height and shear relaxed, gave seven r²SCAN strengths from 5% lower to 0.5% higher. ", "lab_check": "This sort passed its lab check, of the sign of a guest's effect in metals, but with no margin. By the median of two or three boundaries, r²SCAN had the right sign for 36 of 37 pairs of guest and metal that mechanical tests find embrittled, and for 4 of 6 that they find strengthened. Three of those six changes are within 2% of zero, and it wrongly has Th weaken Ir by about 30%. Two more pairs had too few values. Most of the measurements are loose, and the strengths' sizes are unchecked.", "doubts": ["Some of these results are doubtful; see the notes after them."], "the_clean_boundary": {"strain_percent_and_stress_GPa": {"r²SCAN": [[0.0, -0.2], [3.0, 8.6], [6.0, 16.3], [9.0, 22.5], [12.0, 27.7], [15.0, 31.8], [18.0, 35.0], [21.0, 37.5], [21.75, 38.0], [22.5, 25.9, "not fully relaxed"], [24.0, 26.2, "not fully relaxed"]], "PBEsol": [[0.0, -0.6], [3.0, 9.4], [6.0, 17.3], [9.0, 23.7], [12.0, 28.9], [15.0, 33.1], [18.0, 36.3], [21.0, 38.6], [22.5, 39.6], [23.25, 27.6, "not fully relaxed"], [24.0, 27.0, "not fully relaxed"]], "RPBE": [[0.0, -0.8], [3.0, 7.9], [6.0, 15.1], [9.0, 20.7], [12.0, 25.3], [15.0, 29.1], [18.0, 31.9], [21.0, 33.9], [21.75, 22.4, "not fully relaxed"], [22.5, 23.7, "not fully relaxed"], [24.0, 23.7, "not fully relaxed"]]}, "strength_GPa": {"r²SCAN": 38.0, "PBEsol": 39.6, "RPBE": 33.9}, "r²SCAN_at_the_highest_stress": {"mean_sideways_stress_GPa": 25.9, "shear_stress_on_the_plane_GPa": 0.0}, "r²SCAN_structures": {"most_stretched_bond": {"atoms": "Mo–Mo", "length_A": {"at_0_percent": 2.86, "at_the_highest_stress": 3.7}, "its_nearer_atom_from_a_boundary_A": 0.0}, "roomiest_hole": {"at_0_percent": {"radius_to_the_nearest_nucleus_A": 2.1, "that_atom's_first_distance_from_a_boundary_A": 2}, "at_the_highest_stress": {"radius_to_the_nearest_nucleus_A": 2.5, "that_atom's_first_distance_from_a_boundary_A": 0}, "at_24_percent_not_fully_relaxed": {"radius_to_the_nearest_nucleus_A": 3.1, "that_atom's_first_distance_from_a_boundary_A": 0}}, "largest_sideways_slip_between_neighbours_A": {"at_the_highest_stress": 0.3, "at_24_percent_not_fully_relaxed": 0.3}}}, "the_boundary_with_N": {"strain_percent_and_stress_GPa": {"r²SCAN": [[0.0, -4.2], [3.0, 7.7], [6.0, 17.0], [9.0, 24.0], [12.0, 29.0], [15.0, 29.2], [18.0, 32.5], [18.75, 33.2], [19.5, 21.8, "not fully relaxed"], [21.0, 22.6, "not fully relaxed"]], "PBEsol": [[0.0, -4.4], [3.0, 7.9], [6.0, 17.4], [9.0, 24.7], [12.0, 30.4], [15.0, 31.0], [18.0, 34.5], [21.0, 37.1], [21.75, 25.7, "not fully relaxed"], [22.5, 24.8, "not fully relaxed"], [24.0, 26.0, "not fully relaxed"]], "RPBE": [[0.0, -4.0], [3.0, 7.0], [6.0, 15.4], [9.0, 21.8], [12.0, 23.2], [15.0, 26.7], [18.0, 29.8], [18.75, 30.4], [19.5, 20.7, "not fully relaxed"], [21.0, 20.6, "not fully relaxed"], [24.0, 18.6, "not fully relaxed"]]}, "last_stress_before_it_first_gave_way_GPa": {"r²SCAN": 29.0, "PBEsol": 30.4}, "strength_GPa": {"r²SCAN": 33.2, "PBEsol": 37.1, "RPBE": 30.4}, "r²SCAN_at_the_highest_stress": {"mean_sideways_stress_GPa": 20.1, "shear_stress_on_the_plane_GPa": 0.0}, "r²SCAN_structures": {"most_stretched_bond": {"atoms": "Mo–N", "length_A": {"at_0_percent": 2.11, "at_the_highest_stress": 3.37}, "its_nearer_atom_from_a_boundary_A": 0.0}, "roomiest_hole": {"at_0_percent": {"radius_to_the_nearest_nucleus_A": 1.9, "that_atom's_first_distance_from_a_boundary_A": 1}, "at_the_highest_stress": {"radius_to_the_nearest_nucleus_A": 2.2, "that_atom's_first_distance_from_a_boundary_A": 0}, "at_21_percent_not_fully_relaxed": {"radius_to_the_nearest_nucleus_A": 2.6, "that_atom's_first_distance_from_a_boundary_A": 1}}, "largest_sideways_slip_between_neighbours_A": {"at_the_highest_stress": 0.7, "at_21_percent_not_fully_relaxed": 1.6}}}, "result": {"strength_GPa": {"r²SCAN": 33.2, "PBEsol": 37.1, "RPBE": 30.4}, "change_from_the_clean_boundary_percent": {"r²SCAN": -12.5, "PBEsol": -6.2, "RPBE": -10.4}, "agreement": "The methods span 18% of the highest strength. In r²SCAN and RPBE it's weaker than the clean boundary. In PBEsol it's within 10% of the clean boundary, which is too close to tell. In r²SCAN and PBEsol a boundary rearranged before its highest stress, so that comparison is less sure."}, "structure": {"about": "The bicrystal at its highest stress, relaxed in r²SCAN, in Cartesian Å. Its boundaries began near 0.5 and 0.0 of its height.", "cell": [[4.462, 0.0, 0.0], [2.231, 3.864, 0.0], [0.0, 0.0, 33.072]], "atoms": ["Mo 3.07 1.58 0.29", "Mo 1.04 0.44 1.43", "Mo 5.34 2.93 2.62", "Mo 3.20 1.69 3.60", "Mo 0.90 0.36 4.66", "Mo 5.41 2.96 5.68", "Mo 3.14 1.66 6.72", "Mo 0.93 0.38 7.76", "Mo 5.38 2.95 8.79", "Mo 3.16 1.67 9.85", "Mo 0.93 0.38 10.86", "Mo 5.39 2.95 11.95", "Mo 3.14 1.64 12.89", "Mo 0.92 0.39 14.11", "Mo 5.42 2.98 14.92", "Mo 3.64 2.30 16.83", "Mo 5.68 3.44 17.97", "Mo 1.38 0.96 19.16", "Mo 3.51 2.20 20.14", "Mo 5.81 3.52 21.20", "Mo 1.30 0.92 22.22", "Mo 3.57 2.22 23.26", "Mo 5.78 3.50 24.30", "Mo 1.33 0.93 25.33", "Mo 3.55 2.22 26.39", "Mo 5.78 3.50 27.40", "Mo 1.33 0.93 28.49", "Mo 3.57 2.24 29.43", "Mo 5.79 3.49 30.65", "Mo 1.30 0.90 31.45", "N 0.07 -0.04 16.22", "N 6.64 3.92 -0.32"]}, "notes_on_the_results": {"doubts": ["In r²SCAN and PBEsol, the boundary with N gave way in part before its highest stress, so that is a rearranged structure's, and may depend much on the steps and the shaking."]}, "run_times": ["r²SCAN stresses of the perfect crystal, for its lattice, in VASP (1 atoms): 112 s on 16 vCPUs (AMD EPYC).", "PBEsol stresses of the perfect crystal, for its lattice, in VASP (1 atoms): 44 s on 16 vCPUs (AMD EPYC).", "RPBE stresses of the perfect crystal, for its lattice, in VASP (1 atoms): 45 s on 16 vCPUs (Intel Xeon).", "r²SCAN relaxation in VASP, 21 runs (30 to 32 atoms): 906 to 5,915 s each on 32 vCPUs (AMD EPYC, Intel Xeon).", "r²SCAN single point from other starting moments in VASP, 2 runs (30 to 32 atoms): 1,176 to 1,950 s each on 32 vCPUs (AMD EPYC).", "PBEsol relaxation in VASP, 22 runs (30 to 32 atoms): 530 to 3,910 s each on 32 vCPUs (AMD EPYC, Intel Xeon).", "RPBE relaxation in VASP, 22 runs (30 to 32 atoms): 529 to 3,826 s each on 32 vCPUs (AMD EPYC, Intel Xeon)."]}